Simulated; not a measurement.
{"material": "R-3m GeSb₂Te₄(0001) on P3₂21 SiO₂(10-10)", "family": "junctions of semiconductors and insulators", "design": {"substrate": "SiO2", "film": "GeSb2Te4", "fit": 1}, "method": "One abrupt interface between two stoichiometric slabs in vacuum, at 0 K, with the film strained to the substrate. Indices are on the axes of each space group's standard setting. Each crystal was relaxed beforehand in r²SCAN+rVV10 in VASP. The learned potential PET-MAD ranked its faces and endings, and with D3 chose the arrangement, and but for magnetic metals and some other magnets set the film's thinning and inner displacements and each slab's far face, which DFT holds as they are. r²SCAN+rVV10 in our DFT code (PAW, 480 eV, dipole correction) relaxed up to 6 Å on each side of the interface, and the same atoms of each slab alone, for up to three pairs of endings. The values are those of the pair with the highest work of separation less the cost of its two cuts, which is the potential's less what the bare slabs gain in DFT. That pair's bare substrate is then looked up in a table, made once beforehand, of the slabs that this library's calculations relaxed for the same cut of that face. The lowest in the same cell and on the same k-mesh is taken, unless one on another mesh, or in a smaller cell that tiles this one, is clearly lower. Any with more paired anions is passed over. The table's slab is run as it stands, in this cell and on this k-mesh, and here it's 0.67 J/m² lower than the search's own. So the work of separation, the substrate's bare levels and the dipole are that slab's. The bare film is the search's own, and may not be its lowest. The film is then joined to that slab again, as it is wherever under 0.5 J/m² of work is left. On that build the new cell ends 0.39 J/m² below the first, so it's reported, and its positions from the learned potential are that placing's. The single points of both bare slabs are then that build's too, as are the bulk runs that line the slabs up. HSE06's edges are from an earlier build, and keep the places that they have there against the middle of r²SCAN+rVV10's gap. Band edges are those of the unstrained bulk crystals in HSE06, plus any spin–orbit shift, lined up by the atoms' potentials in each slab's middle, and followed to the interface along any field there. The spin–orbit shifts of GeSb₂Te₄ are HSE06's own, on that build. They're how far the whole zone's edges move, against the mean potential, when the coupling is turned on.", "check_against_measurements": {"summary": "The valence offsets were compared with published measurements on 103 pairs, whatever face was measured, and the conduction offsets on 40, many of them derived from measured gaps. They were 0.91 and 0.93 eV off (root mean square). Half of the valence offsets were within 0.38 eV, but 19 missed by over 1 eV, and the worst by 3.9 eV. Sorted afterwards, those with a face that is said to be made neutral by a partly filled plane, or with a warning of a field, did no better than predicting no change, and those with a gap of over 6 eV were about 1.2 eV off. The work and the dipole are unchecked. About a fifth of the library was added after this comparison: most of its magnets, ordered alloys and semimetals, every crystal of over 24 atoms, and those with Pr, Nd or a noble gas.", "properties": {"valence offset": {"bar": "missed, with a mean error in a change of 0.92 eV, against a bar of 0.35 and 1.76 for predicting no change", "least_change_taken_as_resolved": "0.95 eV"}, "conduction offset": {"bar": "missed, with a mean error in a change of 0.70 eV, against a bar of 0.35 and 1.42 for predicting no change", "least_change_taken_as_resolved": "0.95 eV"}}}, "known_limit": "Our DFT code often warns that a k-mesh, which is shifted off Γ, lacks the crystal's symmetry. For 107 bulk crystals with that warning, the HSE06 gaps were within 0.1 eV of VASP's. Its effect on the slabs is untested.", "warnings": ["GeSb₂Te₄ is a small ordered cell, which stands for a crystal whose mixed atoms are usually disordered. Its gap and band edges may differ from a random one's by a few tenths of an eV.", "Nothing tests how far the two crystals would react in time, or whether this interface could be grown. Other faces, endings or oxygen contents can give very different values."], "caution": "Some of these results are doubtful; see the notes after them.", "substrate": {"formula": "SiO2", "space_group": "P3_221", "lattice_lengths_A": [4.874, 4.874, 5.383], "face": "(10-10)", "cells_in_the_ending": 1, "outer_planes_before_relaxing": "O, SiO at 0.7 Å, SiO at 1.2 Å, O at 1.9 Å", "on_the_relaxed_bare_face": "each element's outermost atom lies at a depth of 0.0 Å for O and 0.6 Å for Si", "hse06_gap_eV": 7.86, "r2scan_rvv10_gap_without_spin_orbit_coupling_eV": 6.59, "spin_orbit_coupling_included": false, "bare_ionisation_energy_eV": 8.99, "bare_electron_affinity_eV": 1.13}, "film": {"formula": "GeSb2Te4", "space_group": "R-3m", "lattice_lengths_A": [4.26, 4.26, 41.25], "face": "(0001)", "cells_in_the_ending": 1, "outer_planes_before_relaxing": "Te, Sb at 1.7 Å", "on_the_relaxed_bare_face": "each element's outermost atom lies at a depth of 0.0 Å for Te, 1.7 Å for Sb and 5.5 Å for Ge", "note": "The lattice lengths are the unstrained crystal's, and the bare levels the strained film's.", "hse06_gap_eV": 0.12, "r2scan_rvv10_gap_without_spin_orbit_coupling_eV": 0.31, "spin_orbit_coupling_included": true, "bare_ionisation_energy_eV": 4.46, "bare_electron_affinity_eV": 4.33}, "fit": "7 cells of GeSb₂Te₄(0001) on 4 of SiO₂(10-10), with [5-4-10] along [0001], in 104.9 Å² and 278 atoms; the film is strained by −0.1% and −4.5% in the plane and +2.5% along its normal", "values": {"valence_offset_eV": 4.53, "conduction_offset_eV": -3.21, "work_of_separation_J_per_m2": 0.2, "shortest_distance_across_A": 3.38, "interface_dipole_eV": -0.01, "alignment": "straddling (type I), with the lower conduction edge in GeSb₂Te₄ and the higher valence edge in GeSb₂Te₄"}, "standard_errors": {}, "definitions": {"valence_offset_eV": "The film's valence edge less the substrate's.", "conduction_offset_eV": "The film's conduction edge less the substrate's.", "work_of_separation_J_per_m2": "The energy to part the interface into two relaxed slabs, with the film still strained.", "shortest_distance_across_A": "The shortest distance between an atom of the substrate and one of the film.", "interface_dipole_eV": "How far joining raises the film's levels against the substrate's, from where a common vacuum level puts them."}, "search": ["the learned potential PET-MAD, with D3's dispersion, relaxed 64 placings of 2 pairs of endings, and has a work of separation of 0.48 J/m² for the first joined cell, against its own bare slabs", "SiO₂ ends, before relaxing and in one cell of its face, in O, SiO at 0.7 Å, SiO at 1.2 Å, O at 1.9 Å", "GeSb₂Te₄ ends, before relaxing and in one cell of its face, in Te, Sb at 1.7 Å"], "other_endings": ["with SiO₂ ending in O, Si at 0.6 Å, O at 1.1 Å, O at 1.7 Å, the search's own cells rank 0.06 J/m² behind in the same DFT, and that pair was taken no further"], "bonding": "shortest distance across 3.38 Å (Te–O, the film's atom first); contacts within 1.17 times their covalent radii and 0.7 Å of both atoms' shortest: none", "structure": {"cell_A": [[0.0, 10.766, 0.0], [-9.748, -5.383, 0.0], [0.0, 0.0, 64.0]], "symbols": "O Si O O O Si Si O O O Si O O O Si Si O O O Si O O O Si Si O O O Si O O O Si Si O O O Si O O O Si Si O O O Si O O O Si Si O O O Si O O O Si Si O O O Si O O O Si Si O O O Si O O O Si Si O O O Si O O O Si Si O O O Si O O O Si Si O O O Si O O O Si Si O O O Si O O O Si Si O O O Si O O O Si Si O O O Si O O O Si Si O O O Si O O O Si Si O O O Si O O O Si Si O O O Si O O O Si Si O O O Si O O O Si Si O O O Si O O O Si Si O O Te Sb Te Ge Te Sb Te Te Sb Te Ge Te Sb Te Te Sb Te Ge Te Sb Te Te Sb Te Ge Te Sb Te Te Sb Te Ge Te Sb Te Te Sb Te Ge Te Sb Te Te Sb Te Ge Te Sb Te Te Sb Te Ge Te Sb Te Te Sb Te Ge Te Sb Te Te Sb Te Ge Te Sb Te Te Sb Te Ge Te Sb Te Te Sb Te Ge Te Sb Te Te Sb Te Ge Te Sb Te Te Sb Te Ge Te Sb Te", "substrate_atoms": 180, "positions_from_the_learned_potential_A": [[-0.4, 4.51, 7.33], [-4.91, 3.75, 8.58], [-0.74, 2.42, 9.13], [-3.8, 4.2, 9.68], [-2.75, 1.18, 10.27], [-1.28, 1.79, 10.51], [-3.71, -0.0, 10.79], [-0.32, 0.6, 11.02], [-1.31, 2.97, 11.62], [-3.18, 4.76, 12.17], [-2.26, 3.58, 12.78], [-3.2, 2.4, 13.34], [-1.33, 4.19, 13.94], [-0.35, 1.19, 14.51], [-3.74, 1.79, 14.74], [-1.31, -0.0, 15.04], [-2.78, 0.6, 15.26], [-3.77, 2.98, 15.83], [-0.76, 4.78, 16.43], [-4.7, 3.59, 17.0], [-0.76, 2.4, 17.57], [-3.77, 4.19, 18.16], [-2.78, 1.19, 18.73], [-1.31, 1.79, 18.96], [-3.74, 0.0, 19.26], [-0.35, 0.6, 19.48], [-1.33, 2.98, 20.05], [-3.2, 4.78, 20.65], [-2.26, 3.59, 21.22], [-3.2, 2.4, 21.79], [-1.33, 4.19, 22.38], [-0.35, 1.19, 22.95], [-3.74, 1.79, 23.18], [-1.3, -0.03, 23.5], [-2.77, 0.62, 23.72], [-3.79, 2.99, 24.26], [-0.83, 4.61, 24.88], [-4.75, 3.54, 25.42], [-9.46, -2.9, 26.4], [-3.9, 4.36, 26.51], [-2.82, -0.46, 28.73], [-1.96, 0.77, 28.09], [-4.32, -0.81, 28.05], [-0.35, 0.62, 28.12], [-2.66, 1.99, 27.52], [-0.4, 9.89, 7.33], [-4.91, -1.63, 8.58], [-0.74, 7.8, 9.13], [-3.8, -1.19, 9.68], [-2.75, 6.56, 10.27], [-1.28, 7.18, 10.51], [-3.71, 5.38, 10.79], [-0.32, 5.98, 11.02], [-1.31, 8.35, 11.62], [-3.18, -0.62, 12.17], [-2.26, 8.96, 12.78], [-3.2, 7.78, 13.34], [-1.33, 9.58, 13.94], [-0.35, 6.57, 14.51], [-3.74, 7.18, 14.74], [-1.31, 5.38, 15.04], [-2.78, 5.99, 15.26], [-3.77, 8.37, 15.83], [-0.76, 10.16, 16.43], [-4.7, -1.79, 17.0], [-0.76, 7.78, 17.57], [-3.77, -1.19, 18.16], [-2.78, 6.57, 18.73], [-1.31, 7.18, 18.96], [-3.74, 5.38, 19.26], [-0.35, 5.99, 19.48], [-1.33, 8.37, 20.05], [-3.2, -0.6, 20.65], [-2.26, 8.97, 21.22], [-3.2, 7.78, 21.79], [-1.33, 9.58, 22.38], [-0.35, 6.57, 22.95], [-3.74, 7.18, 23.18], [-1.3, 5.35, 23.5], [-2.77, 6.0, 23.72], [-3.79, 8.37, 24.26], [-0.83, 10.0, 24.88], [-4.75, -1.84, 25.42], [-9.46, 2.48, 26.4], [-3.9, -1.02, 26.51], [-2.82, 4.92, 28.73], [-1.96, 6.15, 28.09], [-4.32, 4.58, 28.05], [-0.35, 6.01, 28.12], [-2.66, 7.38, 27.52], [-5.28, -0.88, 7.33], [-0.03, 3.75, 8.58], [-5.61, -2.96, 9.13], [-8.67, -1.19, 9.68], [-7.62, -4.21, 10.27], [-6.15, 7.18, 10.51], [-8.59, 5.38, 10.79], [-5.19, 5.98, 11.02], [-6.19, -2.41, 11.62], [-8.05, -0.62, 12.17], [-7.13, -1.8, 12.78], [-8.07, -2.99, 13.34], [-6.2, -1.19, 13.94], [-5.22, 6.57, 14.51], [-8.62, -3.59, 14.74], [-6.18, 5.38, 15.04], [-7.66, 5.99, 15.26], [-8.64, -2.4, 15.83], [-5.64, -0.6, 16.43], [-9.57, -1.79, 17.0], [-5.64, -2.98, 17.57], [-8.64, -1.19, 18.16], [-7.66, -4.19, 18.73], [-6.18, 7.18, 18.96], [-8.62, 5.38, 19.26], [-5.22, 5.99, 19.48], [-6.2, -2.4, 20.05], [-8.07, -0.6, 20.65], [-7.14, -1.79, 21.22], [-8.07, -2.98, 21.79], [-6.2, -1.19, 22.38], [-5.22, 6.57, 22.95], [-8.62, -3.59, 23.18], [-6.19, 5.38, 23.47], [-7.66, 6.0, 23.71], [-8.54, -2.27, 24.18], [-5.77, -0.72, 24.84], [-9.26, -1.56, 25.46], [-5.58, -3.07, 26.12], [-8.56, -0.29, 26.29], [-7.47, -3.74, 27.82], [-5.84, 7.33, 27.69], [-8.86, -4.26, 27.11], [-5.2, 5.93, 28.22], [-5.24, -2.11, 28.51], [-5.28, 4.51, 7.33], [-0.03, 9.14, 8.58], [-5.61, 2.42, 9.13], [-8.67, 4.2, 9.68], [-7.62, 1.18, 10.27], [-6.15, 1.79, 10.51], [-8.59, -0.0, 10.79], [-5.19, 0.6, 11.02], [-6.19, 2.97, 11.62], [-8.05, 4.76, 12.17], [-7.13, 3.58, 12.78], [-8.07, 2.4, 13.34], [-6.2, 4.19, 13.94], [-5.22, 1.19, 14.51], [-8.62, 1.79, 14.74], [-6.18, 0.0, 15.04], [-7.66, 0.6, 15.26], [-8.64, 2.98, 15.83], [-5.64, 4.78, 16.43], [-9.57, 3.59, 17.0], [-5.64, 2.4, 17.57], [-8.64, 4.19, 18.16], [-7.66, 1.19, 18.73], [-6.18, 1.79, 18.96], [-8.62, 0.0, 19.26], [-5.22, 0.6, 19.48], [-6.2, 2.98, 20.05], [-8.07, 4.78, 20.65], [-7.14, 3.59, 21.22], [-8.07, 2.4, 21.79], [-6.2, 4.19, 22.38], [-5.22, 1.19, 22.95], [-8.62, 1.79, 23.18], [-6.19, -0.01, 23.47], [-7.66, 0.62, 23.71], [-8.54, 3.11, 24.18], [-5.77, 4.66, 24.84], [-9.26, 3.83, 25.46], [-5.58, 2.32, 26.12], [-8.56, 5.09, 26.29], [-7.47, 1.64, 27.82], [-5.84, 1.94, 27.69], [-8.86, 1.12, 27.11], [-5.2, 0.55, 28.22], [-5.24, 3.27, 28.51], [-0.22, 7.16, 56.67], [-7.67, 2.51, 54.93], [-8.16, 0.17, 52.87], [-0.29, 7.05, 51.17], [-7.73, 2.42, 49.45], [-9.59, 3.95, 47.39], [-0.32, 7.0, 45.65], [-7.7, 2.47, 42.6], [-8.17, 0.15, 40.86], [-0.29, 7.06, 38.8], [-7.72, 2.44, 37.08], [-9.61, 3.92, 35.38], [-0.35, 6.96, 33.32], [-7.79, 2.32, 31.58], [-7.19, 4.85, 56.67], [-4.89, 5.59, 54.93], [-5.37, 3.25, 52.87], [-7.26, 4.74, 51.17], [-4.94, 5.5, 49.45], [-6.81, -3.74, 47.39], [-7.28, 4.7, 45.65], [-4.91, 5.55, 42.6], [-5.39, 3.22, 40.86], [-7.25, 4.75, 38.8], [-4.94, 5.51, 37.08], [-6.82, 7.0, 35.38], [-7.31, 4.65, 33.32], [-5.01, 5.39, 31.58], [-1.62, 0.24, 56.67], [-9.07, -4.41, 54.93], [-9.55, 4.02, 52.87], [-1.69, 0.13, 51.17], [-9.12, -4.5, 49.45], [-1.24, 2.41, 47.39], [-1.71, 0.08, 45.65], [-9.09, -4.45, 42.6], [-9.56, 3.99, 40.86], [-1.68, 0.14, 38.8], [-9.11, -4.48, 37.08], [-1.25, 2.38, 35.38], [-1.74, 0.04, 33.32], [-9.19, -4.6, 31.58], [-4.4, 7.93, 56.67], [-2.1, 8.66, 54.93], [-2.59, 6.32, 52.87], [-4.47, 7.82, 51.17], [-2.16, 8.57, 49.45], [-4.02, -0.66, 47.39], [-4.5, 7.77, 45.65], [-2.12, 8.62, 42.6], [-2.6, 6.3, 40.86], [-4.47, 7.83, 38.8], [-2.15, 8.59, 37.08], [-4.04, -0.69, 35.38], [-4.53, 7.73, 33.32], [-2.22, 8.47, 31.58], [-8.58, -2.07, 56.67], [-6.28, -1.33, 54.93], [-6.77, -3.67, 52.87], [-8.65, -2.18, 51.17], [-6.34, -1.43, 49.45], [-8.2, 0.11, 47.39], [-8.68, -2.23, 45.65], [-6.3, -1.37, 42.6], [-6.78, -3.7, 40.86], [-8.64, -2.17, 38.8], [-6.33, -1.41, 37.08], [-8.21, 0.08, 35.38], [-8.71, -2.27, 33.32], [-6.4, -1.53, 31.58], [-3.01, 4.08, 56.67], [-0.71, 4.82, 54.93], [-1.2, 2.48, 52.87], [-3.08, 3.97, 51.17], [-0.77, 4.73, 49.45], [-2.63, 6.26, 47.39], [-3.11, 3.93, 45.65], [-0.73, 4.78, 42.6], [-1.21, 2.45, 40.86], [-3.07, 3.98, 38.8], [-0.76, 4.74, 37.08], [-2.64, 6.23, 35.38], [-3.14, 3.88, 33.32], [-0.83, 4.62, 31.58], [-5.79, 1.01, 56.67], [-3.5, 1.74, 54.93], [-3.98, -0.6, 52.87], [-5.86, 0.9, 51.17], [-3.55, 1.65, 49.45], [-5.41, 3.18, 47.39], [-5.89, 0.85, 45.65], [-3.52, 1.7, 42.6], [-3.99, -0.62, 40.86], [-5.86, 0.91, 38.8], [-3.54, 1.67, 37.08], [-5.43, 3.15, 35.38], [-5.92, 0.81, 33.32], [-3.62, 1.55, 31.58]], "relaxed_positions_A": [[-0.4, 4.51, 7.33], [-4.91, 3.75, 8.58], [-0.74, 2.42, 9.13], [-3.8, 4.2, 9.68], [-2.75, 1.18, 10.27], [-1.28, 1.79, 10.51], [-3.71, -0.0, 10.79], [-0.32, 0.6, 11.02], [-1.31, 2.97, 11.62], [-3.18, 4.76, 12.17], [-2.26, 3.58, 12.78], [-3.2, 2.4, 13.34], [-1.33, 4.19, 13.94], [-0.35, 1.19, 14.51], [-3.74, 1.79, 14.74], [-1.31, 0.0, 15.04], [-2.78, 0.6, 15.26], [-3.77, 2.98, 15.83], [-0.76, 4.78, 16.43], [-4.7, 3.59, 17.0], [-0.76, 2.4, 17.57], [-3.77, 4.19, 18.16], [-2.78, 1.19, 18.73], [-1.31, 1.79, 18.96], [-3.74, 0.0, 19.26], [-0.35, 0.6, 19.48], [-1.33, 2.98, 20.05], [-3.2, 4.78, 20.65], [-2.26, 3.59, 21.22], [-3.2, 2.4, 21.79], [-1.33, 4.19, 22.38], [-0.35, 1.19, 22.95], [-3.74, 1.79, 23.18], [-1.3, -0.03, 23.5], [-2.77, 0.62, 23.72], [-3.79, 2.99, 24.26], [-0.83, 4.61, 24.88], [-4.75, 3.54, 25.42], [-9.47, -2.9, 26.4], [-3.89, 4.34, 26.51], [-2.82, -0.47, 28.71], [-1.96, 0.79, 28.13], [-4.31, -0.81, 28.04], [-0.35, 0.62, 28.12], [-2.66, 2.02, 27.6], [-0.4, 9.89, 7.33], [-4.91, -1.63, 8.58], [-0.74, 7.8, 9.13], [-3.8, -1.19, 9.68], [-2.75, 6.56, 10.27], [-1.28, 7.18, 10.51], [-3.71, 5.38, 10.79], [-0.32, 5.98, 11.02], [-1.31, 8.35, 11.62], [-3.18, -0.62, 12.17], [-2.26, 8.96, 12.78], [-3.2, 7.78, 13.34], [-1.33, 9.58, 13.94], [-0.35, 6.57, 14.51], [-3.74, 7.18, 14.74], [-1.31, 5.38, 15.04], [-2.78, 5.99, 15.26], [-3.77, 8.37, 15.83], [-0.76, 10.16, 16.43], [-4.7, -1.79, 17.0], [-0.76, 7.78, 17.57], [-3.77, -1.19, 18.16], [-2.78, 6.57, 18.73], [-1.31, 7.18, 18.96], [-3.74, 5.38, 19.26], [-0.35, 5.99, 19.48], [-1.33, 8.37, 20.05], [-3.2, -0.6, 20.65], [-2.26, 8.97, 21.22], [-3.2, 7.78, 21.79], [-1.33, 9.58, 22.38], [-0.35, 6.57, 22.95], [-3.74, 7.18, 23.18], [-1.3, 5.35, 23.5], [-2.77, 6.0, 23.72], [-3.79, 8.37, 24.26], [-0.83, 10.0, 24.88], [-4.76, -1.84, 25.41], [-9.46, 2.48, 26.4], [-3.9, -1.02, 26.49], [-2.83, 4.92, 28.72], [-1.96, 6.17, 28.14], [-4.31, 4.57, 28.04], [-0.34, 6.01, 28.14], [-2.66, 7.4, 27.58], [-5.28, -0.88, 7.33], [-0.03, 3.75, 8.58], [-5.61, -2.96, 9.13], [-8.67, -1.19, 9.68], [-7.62, -4.21, 10.27], [-6.15, 7.18, 10.51], [-8.59, 5.38, 10.79], [-5.19, 5.98, 11.02], [-6.19, -2.41, 11.62], [-8.05, -0.62, 12.17], [-7.13, -1.8, 12.78], [-8.07, -2.99, 13.34], [-6.2, -1.19, 13.94], [-5.22, 6.57, 14.51], [-8.62, -3.59, 14.74], [-6.18, 5.38, 15.04], [-7.66, 5.99, 15.26], [-8.64, -2.4, 15.83], [-5.64, -0.6, 16.43], [-9.57, -1.79, 17.0], [-5.64, -2.98, 17.57], [-8.64, -1.19, 18.16], [-7.66, -4.19, 18.73], [-6.18, 7.18, 18.96], [-8.62, 5.38, 19.26], [-5.22, 5.99, 19.48], [-6.2, -2.4, 20.05], [-8.07, -0.6, 20.65], [-7.14, -1.79, 21.22], [-8.07, -2.98, 21.79], [-6.2, -1.19, 22.38], [-5.22, 6.57, 22.95], [-8.62, -3.59, 23.18], [-6.19, 5.38, 23.47], [-7.66, 6.0, 23.71], [-8.55, -2.27, 24.18], [-5.77, -0.71, 24.84], [-9.26, -1.56, 25.47], [-5.58, -3.07, 26.1], [-8.56, -0.29, 26.29], [-7.48, -3.74, 27.82], [-5.85, 7.32, 27.67], [-8.86, -4.26, 27.11], [-5.21, 5.92, 28.18], [-5.23, -2.12, 28.48], [-5.28, 4.51, 7.33], [-0.03, 9.14, 8.58], [-5.61, 2.42, 9.13], [-8.67, 4.2, 9.68], [-7.62, 1.18, 10.27], [-6.15, 1.79, 10.51], [-8.59, -0.0, 10.79], [-5.19, 0.6, 11.02], [-6.19, 2.97, 11.62], [-8.05, 4.76, 12.17], [-7.13, 3.58, 12.78], [-8.07, 2.4, 13.34], [-6.2, 4.19, 13.94], [-5.22, 1.19, 14.51], [-8.62, 1.79, 14.74], [-6.18, 0.0, 15.04], [-7.66, 0.6, 15.26], [-8.64, 2.98, 15.83], [-5.64, 4.78, 16.43], [-9.57, 3.59, 17.0], [-5.64, 2.4, 17.57], [-8.64, 4.19, 18.16], [-7.66, 1.19, 18.73], [-6.18, 1.79, 18.96], [-8.62, 0.0, 19.26], [-5.22, 0.6, 19.48], [-6.2, 2.98, 20.05], [-8.07, 4.78, 20.65], [-7.14, 3.59, 21.22], [-8.07, 2.4, 21.79], [-6.2, 4.19, 22.38], [-5.22, 1.19, 22.95], [-8.62, 1.79, 23.18], [-6.19, -0.0, 23.47], [-7.66, 0.62, 23.71], [-8.54, 3.11, 24.18], [-5.77, 4.66, 24.85], [-9.26, 3.83, 25.47], [-5.57, 2.31, 26.12], [-8.56, 5.09, 26.29], [-7.47, 1.64, 27.82], [-5.84, 1.94, 27.69], [-8.86, 1.12, 27.12], [-5.2, 0.54, 28.22], [-5.24, 3.27, 28.5], [-0.22, 7.15, 56.67], [-7.67, 2.51, 54.93], [-8.16, 0.17, 52.86], [-0.29, 7.05, 51.17], [-7.73, 2.41, 49.45], [-9.59, 3.95, 47.39], [-0.32, 7.0, 45.65], [-7.69, 2.47, 42.6], [-8.17, 0.14, 40.85], [-0.29, 7.05, 38.8], [-7.72, 2.43, 37.07], [-9.6, 3.92, 35.38], [-0.35, 6.96, 33.3], [-7.79, 2.31, 31.57], [-7.19, 4.85, 56.67], [-4.89, 5.58, 54.93], [-5.37, 3.24, 52.86], [-7.26, 4.74, 51.17], [-4.94, 5.49, 49.45], [-6.81, -3.74, 47.39], [-7.28, 4.69, 45.65], [-4.91, 5.54, 42.6], [-5.39, 3.22, 40.85], [-7.25, 4.75, 38.8], [-4.94, 5.51, 37.07], [-6.81, 7.0, 35.37], [-7.32, 4.64, 33.33], [-5.02, 5.39, 31.62], [-1.62, 0.23, 56.67], [-9.07, -4.41, 54.93], [-9.55, 4.01, 52.86], [-1.69, 0.12, 51.17], [-9.12, -4.51, 49.45], [-1.24, 2.41, 47.39], [-1.71, 0.08, 45.65], [-9.09, -4.45, 42.6], [-9.56, 3.99, 40.85], [-1.68, 0.13, 38.8], [-9.11, -4.49, 37.07], [-1.25, 2.37, 35.37], [-1.74, 0.04, 33.3], [-9.17, -4.6, 31.58], [-4.4, 7.92, 56.67], [-2.1, 8.66, 54.93], [-2.59, 6.32, 52.86], [-4.47, 7.81, 51.17], [-2.16, 8.57, 49.45], [-4.02, -0.67, 47.39], [-4.5, 7.77, 45.65], [-2.12, 8.62, 42.6], [-2.6, 6.29, 40.85], [-4.46, 7.82, 38.8], [-2.15, 8.58, 37.07], [-4.03, -0.68, 35.37], [-4.52, 7.73, 33.32], [-2.22, 8.43, 31.55], [-8.58, -2.07, 56.67], [-6.28, -1.34, 54.93], [-6.76, -3.68, 52.86], [-8.65, -2.18, 51.17], [-6.34, -1.43, 49.45], [-8.2, 0.1, 47.39], [-8.68, -2.23, 45.65], [-6.3, -1.38, 42.6], [-6.78, -3.7, 40.85], [-8.64, -2.17, 38.8], [-6.33, -1.41, 37.07], [-8.2, 0.08, 35.36], [-8.7, -2.27, 33.33], [-6.41, -1.53, 31.6], [-3.01, 4.08, 56.67], [-0.71, 4.82, 54.93], [-1.19, 2.47, 52.86], [-3.08, 3.97, 51.17], [-0.76, 4.72, 49.45], [-2.63, 6.25, 47.39], [-3.11, 3.92, 45.65], [-0.73, 4.77, 42.6], [-1.21, 2.45, 40.85], [-3.07, 3.98, 38.8], [-0.76, 4.74, 37.07], [-2.64, 6.24, 35.37], [-3.13, 3.88, 33.32], [-0.81, 4.61, 31.59], [-5.79, 1.0, 56.67], [-3.5, 1.74, 54.93], [-3.98, -0.6, 52.86], [-5.86, 0.89, 51.17], [-3.55, 1.65, 49.45], [-5.41, 3.18, 47.39], [-5.89, 0.85, 45.65], [-3.52, 1.7, 42.6], [-3.99, -0.63, 40.85], [-5.86, 0.9, 38.8], [-3.54, 1.66, 37.07], [-5.42, 3.16, 35.38], [-5.93, 0.81, 33.31], [-3.59, 1.56, 31.57]], "largest_force_eV_per_A": 0.033}, "notes_on_the_results": {"warnings": ["Spin–orbit coupling may close or invert GeSb₂Te₄'s gap, so its edges may be out by a few tenths of an eV.", "The joined cell has rearranged, moving an atom of O in SiO₂ by 2.5 Å, and another search could end elsewhere.", "Alone, the slab of SiO₂ has rearranged, moving an atom of O by 2.5 Å, much as in the joined cell. Its bare levels are that slab's, and the work is measured against it.", "The comparison with measurements had each search's own bare slabs and joined cell, so it doesn't test a work that is found this way.", "The comparison with measurements had no search of the whole zone, and took every spin–orbit shift from r²SCAN, so it doesn't test how the edges of GeSb₂Te₄ are found here."]}, "run_times": ["structure search with the learned potential PET-MAD and D3 (278 atoms): 1,440 s on 16 vCPUs (AMD EPYC).", "r²SCAN+rVV10 potentials and edges of a bulk crystal in our DFT code, 2 runs (7 to 9 atoms): 8 to 18 s each on 16 vCPUs (AMD EPYC, Intel Xeon).", "HSE06 band edges of a bulk crystal in our DFT code, 2 runs (7 to 9 atoms): 16 to 31 s each on 16 vCPUs (AMD EPYC).", "r²SCAN+rVV10 relaxation of a slab in our DFT code, 5 runs (98 to 278 atoms): 94 to 3,884 s each on 16 vCPUs (AMD EPYC, Intel Xeon).", "r²SCAN+rVV10 single point of a slab in our DFT code, 5 runs (98 to 278 atoms): 39 to 498 s each on 16 vCPUs (AMD EPYC, Intel Xeon).", "r²SCAN+rVV10 single point of the table's slab in our DFT code (180 atoms): 48 s on 16 vCPUs (Intel Xeon).", "r²SCAN+rVV10 single point of a slab in our DFT code, 2 runs (278 atoms): 260 to 1,042 s each on 16 vCPUs (AMD EPYC, Intel Xeon).", "r²SCAN+rVV10 single point of a slab in our DFT code, 2 runs (98 to 180 atoms): 56 to 79 s each on 8 vCPUs (AMD EPYC, Intel Xeon).", "potentials and band edges of a bulk crystal in our DFT code, in r²SCAN+rVV10, 2 runs (7 to 9 atoms): 6 to 13 s each on 16 vCPUs (Intel Xeon).", "search of a film's placings with the learned potential PET-MAD and D3 (278 atoms): 244 s on 16 vCPUs (AMD EPYC).", "r²SCAN+rVV10 relaxation of a slab in our DFT code (278 atoms): 233 s on 32 vCPUs (AMD EPYC).", "HSE06 band edges of SiO₂, at listed points and over the zone, in our DFT code (9 atoms): 8 s on 16 vCPUs (AMD EPYC).", "HSE06 band edges of GeSb₂Te₄, at listed points and over the zone, in our DFT code (7 atoms): 35 s on 16 vCPUs (Intel Xeon).", "HSE06 band edges of GeSb₂Te₄ over the zone, without and with spin–orbit coupling, each started from r²SCAN, in our DFT code (7 atoms): 131 s on 16 vCPUs (Intel Xeon)."]}